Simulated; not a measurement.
{"formula": "NaPdPb", "space_group": "Fmmm", "property": "Bader charges", "method": {"name": "r²SCAN, with Bader's analysis of the density", "program": "our DFT code", "known_error": "In our tests on over 100 crystals, our DFT code's and VASP's mean charges of an element differed by 0.01 e in the median, and by about 0.3 e at most, in perchlorates, where our DFT code's match a calculation with all the electrons."}, "notes": ["A Bader charge is not an oxidation state: in a salt it's usually smaller, and in an alloy it also counts how the atoms share the space.", "Our own script averages the atoms' charges, and gives any maximum of the density on a bond between two like atoms of a non-metal or metalloid to those atoms.", "Electrons between the atoms, as in an electride, count as an atom's unless the density has a maximum there.", "The values leave out spin–orbit coupling."], "caution": "The crystal's structure or ground state is in some doubt; see the notes after the results.", "values": {"mean_charges_e": {"Na": 0.79, "Pd": -0.71, "Pb": -0.08}, "mean_basin_volumes_Å3": {"Na": 10.3, "Pd": 24.8, "Pb": 31.9}}, "structure": {"cell": {"a": 5.734, "b": 9.082, "c": 10.289}, "sites": [["Na", "8h", 0, 0.1727, 0], ["Pd", "8f", 0.25, 0.25, 0.25], ["Pb", "8i", 0, 0, 0.3365]], "relaxed_in": "r²SCAN", "starting_structure": "a guess, made by putting other elements into another crystal's structure, and relaxing or resizing it with learned potentials"}, "ground_state": {"method": "r²SCAN", "program": "our DFT code", "energy_above_hull_meV_per_atom": 0, "magnetic_order": "none"}, "notes_on_the_results": {"notes": ["The remaining notes are on the crystal's structure and ground state.", "Learned potentials relaxed some other structures of this formula and put them higher, and DFT didn't calculate them, so one may still be lower."]}, "run_times": {"this_property": ["Our DFT code, r²SCAN single point with Bader charges (6 atoms, 9×9×9 k-mesh): 28 s on 4 vCPUs (Intel Xeon)."]}}